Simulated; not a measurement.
{"material": "C2/m SrBi₂O₄(100) on F-43m LiAlSi(110)", "family": "junctions of semiconductors and insulators", "design": {"substrate": "LiAlSi", "film": "SrBi2O4", "fit": 1}, "method": "One abrupt interface between two stoichiometric slabs in vacuum, at 0 K, with the film strained to the substrate. Indices are on the axes of each space group's standard setting. Each crystal was relaxed beforehand in r²SCAN+rVV10 in VASP. The learned potential PET-MAD ranked its faces and endings, and with D3 chose the arrangement, and but for magnetic metals and some other magnets set the film's thinning and inner displacements and each slab's far face, which DFT holds as they are. r²SCAN+rVV10 in our DFT code (PAW, 480 eV, dipole correction) relaxed up to 6 Å on each side of the interface, and the same atoms of each slab alone, for up to three pairs of endings. The values are those of the pair with the highest work of separation less the cost of its two cuts, which is the potential's less what the bare slabs gain in DFT. Band edges are those of the unstrained bulk crystals in HSE06, plus any spin–orbit shift from r²SCAN in VASP, lined up by the atoms' potentials in each slab's middle, and followed to the interface along any field there.", "check_against_measurements": {"summary": "The valence offsets were compared with published measurements on 103 pairs, whatever face was measured, and the conduction offsets on 40, many of them derived from measured gaps. They were 0.91 and 0.93 eV off (root mean square). Half of the valence offsets were within 0.38 eV, but 19 missed by over 1 eV, and the worst by 3.9 eV. Sorted afterwards, those with a face that is said to be made neutral by a partly filled plane, or with a warning of a field, did no better than predicting no change, and those with a gap of over 6 eV were about 1.2 eV off. The work and the dipole are unchecked. About a fifth of the library was added after this comparison: most of its magnets, ordered alloys and semimetals, every crystal of over 24 atoms, and those with Pr, Nd or a noble gas.", "properties": {"valence offset": {"bar": "missed, with a mean error in a change of 0.92 eV, against a bar of 0.35 and 1.76 for predicting no change", "least_change_taken_as_resolved": "0.95 eV"}, "conduction offset": {"bar": "missed, with a mean error in a change of 0.70 eV, against a bar of 0.35 and 1.42 for predicting no change", "least_change_taken_as_resolved": "0.95 eV"}}}, "known_limit": "Our DFT code often warns that a k-mesh, which is shifted off Γ, lacks the crystal's symmetry. For 107 bulk crystals with that warning, the HSE06 gaps were within 0.1 eV of VASP's. Its effect on the slabs is untested.", "warnings": ["Nothing tests how far the two crystals would react in time, or whether this interface could be grown. Other faces, endings or oxygen contents can give very different values."], "caution": "Some of these results are doubtful; see the notes after them.", "substrate": {"formula": "LiAlSi", "space_group": "F-43m", "lattice_lengths_A": [5.909, 5.909, 5.909], "face": "(110)", "cells_in_the_ending": 1, "outer_planes_before_relaxing": "LiAlSi, LiAlSi at 2.1 Å", "on_the_relaxed_bare_face": "each element's outermost atom lies at a depth of 0.0 Å for Li, 0.3 Å for Si and 0.8 Å for Al", "hse06_gap_eV": 0.46, "r2scan_rvv10_gap_without_spin_orbit_coupling_eV": 0.27, "spin_orbit_coupling_included": false, "bare_ionisation_energy_eV": 4.07, "bare_electron_affinity_eV": 3.6}, "film": {"formula": "SrBi2O4", "space_group": "C2/m", "lattice_lengths_A": [19.207, 4.337, 6.036], "face": "(100)", "cells_in_the_ending": 1, "outer_planes_before_relaxing": "BiO₂, Bi at 0.4 Å, O at 1.9 Å, O at 2.5 Å", "on_the_relaxed_bare_face": "each element's outermost atom lies at a depth of 0.0 Å for Bi, 0.3 Å for O and 3.1 Å for Sr", "note": "The lattice lengths are the unstrained crystal's, and the bare levels the strained film's.", "hse06_gap_eV": 3.53, "r2scan_rvv10_gap_without_spin_orbit_coupling_eV": 2.99, "spin_orbit_coupling_included": true, "bare_ionisation_energy_eV": 5.42, "bare_electron_affinity_eV": 1.88}, "fit": "1 cell of SrBi₂O₄(100) on 1 of LiAlSi(110), with [010] along [1-10], in 24.7 Å² and 61 atoms; the film is strained by −2.1% and −3.7% in the plane and +2.4% along its normal", "values": {"valence_offset_eV": -3.01, "conduction_offset_eV": 0.06, "work_of_separation_J_per_m2": 0.89, "shortest_distance_across_A": 1.76, "interface_dipole_eV": -1.66, "alignment": "between types I and II, as the two conduction edges are nearly level"}, "standard_errors": {}, "definitions": {"valence_offset_eV": "The film's valence edge less the substrate's.", "conduction_offset_eV": "The film's conduction edge less the substrate's.", "work_of_separation_J_per_m2": "The energy to part the interface into two relaxed slabs, with the film still strained.", "shortest_distance_across_A": "The shortest distance between an atom of the substrate and one of the film.", "interface_dipole_eV": "How far joining raises the film's levels against the substrate's, from where a common vacuum level puts them."}, "search": ["the learned potential PET-MAD, with D3's dispersion, relaxed 32 placings, and has a work of separation of 1.03 J/m² for this one", "LiAlSi ends, before relaxing and in one cell of its face, in LiAlSi, LiAlSi at 2.1 Å", "SrBi₂O₄ ends, before relaxing and in one cell of its face, in BiO₂, Bi at 0.4 Å, O at 1.9 Å, O at 2.5 Å"], "other_endings": [], "bonding": "shortest distance across 1.76 Å (O–Al, the film's atom first); contacts within 1.17 times their covalent radii and 0.7 Å of both atoms' shortest: O–Al 4.1 per nm² at 1.76 Å, O–Li 4.1 per nm² at 1.87 Å, Bi–Si 4.1 per nm² at 2.84 Å", "structure": {"cell_A": [[4.178, 0.0, 0.0], [0.0, 5.909, 0.0], [0.0, 0.0, 53.76]], "symbols": "Li Al Si Li Al Si Li Al Si Li Al Si Li Al Si Li Al Si Li Al Si Li Al Si Li Al Si Li Al Si Li Al Si Bi O O Bi O O Sr Sr O O Bi O O Bi Bi O O Bi O O Sr Sr O O Bi O O Bi", "substrate_atoms": 33, "positions_from_the_learned_potential_A": [[0.0, 0.16, 6.62], [0.0, 3.34, 7.41], [2.09, 4.47, 6.88], [2.09, 2.92, 9.08], [2.09, 5.86, 8.98], [0.0, 1.43, 9.01], [0.0, 0.01, 11.11], [0.0, 2.97, 11.1], [2.09, 4.44, 11.13], [2.09, 2.95, 13.19], [2.09, 0.0, 13.19], [0.0, 1.48, 13.19], [4.18, 5.91, 15.28], [0.0, 2.95, 15.28], [2.09, 4.43, 15.28], [2.09, 2.95, 17.37], [2.09, 0.0, 17.37], [0.0, 1.48, 17.37], [0.0, 0.0, 19.46], [4.18, 2.95, 19.46], [2.09, 4.43, 19.46], [2.09, 2.95, 21.55], [2.09, 5.91, 21.55], [4.18, 1.48, 21.55], [4.17, 5.89, 23.62], [4.18, 2.95, 23.62], [2.08, 4.43, 23.63], [2.08, 2.94, 25.69], [2.08, 0.02, 25.76], [4.17, 1.45, 25.62], [0.16, 0.35, 28.11], [0.01, 2.99, 27.58], [2.16, 4.44, 27.81], [1.38, 5.43, 47.14], [3.47, 0.2, 46.76], [1.38, 1.65, 46.84], [3.47, 2.38, 46.6], [1.38, 4.67, 45.24], [3.47, 2.21, 44.59], [3.47, 5.72, 44.04], [1.38, 2.95, 43.37], [1.38, 0.55, 42.81], [3.47, 3.96, 42.21], [1.38, 0.39, 40.79], [3.47, 1.13, 40.52], [1.38, 2.56, 40.62], [3.47, 3.26, 40.27], [3.47, 0.13, 37.34], [1.38, 0.82, 37.0], [3.47, 2.27, 37.1], [1.38, 2.99, 36.83], [3.47, 5.34, 35.41], [1.36, 2.91, 34.77], [1.4, 0.46, 34.33], [3.38, 3.52, 33.59], [3.6, 1.14, 33.14], [1.7, 5.2, 31.99], [3.14, 0.7, 31.22], [0.2, 1.97, 29.0], [2.06, 2.51, 31.43], [0.9, 3.81, 30.31]], "relaxed_positions_A": [[0.0, 0.16, 6.62], [0.0, 3.34, 7.41], [2.09, 4.47, 6.88], [2.09, 2.92, 9.08], [2.09, 5.86, 8.98], [0.0, 1.43, 9.01], [0.0, 0.01, 11.11], [0.0, 2.97, 11.1], [2.09, 4.44, 11.13], [2.09, 2.95, 13.19], [2.09, 0.0, 13.19], [0.0, 1.48, 13.19], [4.18, 5.91, 15.28], [0.0, 2.95, 15.28], [2.09, 4.43, 15.28], [2.09, 2.95, 17.37], [2.09, 0.0, 17.37], [0.0, 1.48, 17.37], [0.0, 0.0, 19.46], [4.18, 2.95, 19.46], [2.09, 4.43, 19.46], [2.09, 2.95, 21.55], [2.09, 5.91, 21.55], [4.18, 1.48, 21.55], [4.17, 5.89, 23.61], [4.17, 2.95, 23.62], [2.08, 4.42, 23.67], [2.08, 2.92, 25.72], [2.07, 0.02, 25.78], [4.16, 1.44, 25.65], [0.14, 0.34, 28.14], [0.02, 2.95, 27.62], [2.16, 4.41, 27.85], [1.42, 5.48, 47.13], [3.51, 0.25, 46.75], [1.42, 1.69, 46.83], [3.51, 2.43, 46.59], [1.42, 4.72, 45.23], [3.51, 2.26, 44.58], [3.51, 5.76, 44.03], [1.42, 2.99, 43.37], [1.42, 0.59, 42.8], [3.51, 4.0, 42.2], [1.42, 0.44, 40.79], [3.5, 1.17, 40.52], [1.42, 2.61, 40.62], [3.51, 3.31, 40.27], [3.51, 0.18, 37.34], [1.42, 0.87, 36.99], [3.51, 2.32, 37.09], [1.42, 3.04, 36.82], [3.5, 5.39, 35.41], [1.4, 2.97, 34.79], [1.44, 0.52, 34.29], [3.41, 3.58, 33.51], [3.63, 1.19, 33.14], [1.75, 5.2, 32.05], [3.14, 0.72, 31.22], [0.22, 1.96, 29.07], [2.0, 2.47, 31.49], [0.9, 3.8, 30.32]], "largest_force_eV_per_A": 0.049}, "notes_on_the_results": {"warnings": ["The joined cell has rearranged, moving an atom of O in SrBi₂O₄ by 2.0 Å, and another search could end elsewhere."]}, "run_times": ["structure search with the learned potential PET-MAD and D3 (61 atoms): 120 s on 16 vCPUs (AMD EPYC).", "r²SCAN+rVV10 potentials and edges of a bulk crystal in our DFT code, 2 runs (3 to 14 atoms): 9 s each on 16 vCPUs (AMD EPYC, Intel Xeon).", "HSE06 band edges of a bulk crystal in our DFT code, 2 runs (3 to 14 atoms): 5 to 13 s each on 16 vCPUs (AMD EPYC).", "r²SCAN+rVV10 relaxation of a slab in our DFT code, 3 runs (28 to 61 atoms): 38 to 128 s each on 16 vCPUs (Intel Xeon).", "r²SCAN+rVV10 single point of a slab in our DFT code, 3 runs (28 to 61 atoms): 19 to 58 s each on 16 vCPUs (AMD EPYC, Intel Xeon)."]}